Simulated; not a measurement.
{"solid": "Mo4P3", "about": "A crystal that was tested as a rival to conductors in their atomic layer deposition. It may be unstable, or no solid at these temperatures. It was relaxed from a database's structure, with no shaking. No other forms were searched, so this needn't be the lowest or the usual one.", "method": "Plane-wave PAW DFT, with no Hubbard U or spin–orbit coupling. rev-vdW-DF2 made the structures, and the other functionals are single points on those. Each energy had a search for lower electronic states, and is extrapolated to no smearing. optB88-vdW is close kin to rev-vdW-DF2, so their agreement shows little, and RPBE has no dispersion, which leaves layered and molecular crystals strained or unbound. Every functional's thermal terms come from rev-vdW-DF2's harmonic phonons (by phonopy), at a fixed volume, with no electronic, magnetic or configurational entropy. Melting, sublimation and other changes of phase are ignored.", "lab_check": "This sort of solid hasn't been checked against measurements here.", "formation_in_eV_an_atom": {"from": "solid Mo and black phosphorus", "static_energy": {"rev-vdW-DF2": -0.57, "r²SCAN+rVV10": -0.603, "optB88-vdW": -0.524, "RPBE": -0.555}, "agreement_on_that": "The methods agree on the sign, and range over 0.08 eV an atom, or 14% of their mean.", "enthalpy_at_298_K": {"rev-vdW-DF2": -0.568, "r²SCAN+rVV10": -0.601, "optB88-vdW": -0.522, "RPBE": -0.554}, "free_energy_at_200_°C": {"rev-vdW-DF2": -0.556, "r²SCAN+rVV10": -0.589, "optB88-vdW": -0.51, "RPBE": -0.542}, "free_energy_at_300_°C": {"rev-vdW-DF2": -0.554, "r²SCAN+rVV10": -0.587, "optB88-vdW": -0.508, "RPBE": -0.539}, "free_energy_at_400_°C": {"rev-vdW-DF2": -0.551, "r²SCAN+rVV10": -0.584, "optB88-vdW": -0.505, "RPBE": -0.537}}, "in_rev-vdW-DF2": {"space_group": "Pnma (62)", "volume_in_Å³_an_atom": 14.39, "shortest_distances_in_Å": {"Mo–Mo": 2.821, "Mo–P": 2.381, "P–P": 3.131}, "structure": {"cell": {"a_Å": 12.465, "b_Å": 3.155, "c_Å": 20.495, "alpha": 90.0, "beta": 90.0, "gamma": 90.0}, "fractional_positions": "Mo 0.2025 0.7500 0.1134; Mo 0.7975 0.2500 0.8866; Mo 0.7025 0.7500 0.3866; Mo 0.2975 0.2500 0.6134; Mo 0.4905 0.7500 0.6725; Mo 0.5095 0.2500 0.3275; Mo 0.9905 0.7500 0.8275; Mo 0.0095 0.2500 0.1725; Mo 0.0951 0.2500 0.5336; Mo 0.9049 0.7500 0.4664; Mo 0.5951 0.2500 0.9664; Mo 0.4049 0.7500 0.0336; Mo 0.4008 0.2500 0.4728; Mo 0.5992 0.7500 0.5272; Mo 0.9008 0.2500 0.0272; Mo 0.0992 0.7500 0.9728; Mo 0.2971 0.2500 0.9156; Mo 0.7029 0.7500 0.0844; Mo 0.7971 0.2500 0.5844; Mo 0.2029 0.7500 0.4156; Mo 0.1211 0.2500 0.3110; Mo 0.8789 0.7500 0.6890; Mo 0.6211 0.2500 0.1890; Mo 0.3789 0.7500 0.8110; Mo 0.3845 0.2500 0.1471; Mo 0.6155 0.7500 0.8529; Mo 0.8845 0.2500 0.3529; Mo 0.1155 0.7500 0.6471; Mo 0.1942 0.2500 0.7732; Mo 0.8058 0.7500 0.2268; Mo 0.6942 0.2500 0.7268; Mo 0.3058 0.7500 0.2732; P 0.1998 0.2500 0.2049; P 0.8002 0.7500 0.7951; P 0.6998 0.2500 0.2951; P 0.3002 0.7500 0.7049; P 0.0162 0.2500 0.7253; P 0.9838 0.7500 0.2747; P 0.5162 0.2500 0.7747; P 0.4838 0.7500 0.2253; P 0.0417 0.2500 0.4194; P 0.9583 0.7500 0.5806; P 0.5417 0.2500 0.0806; P 0.4583 0.7500 0.9194; P 0.3216 0.2500 0.3632; P 0.6784 0.7500 0.6368; P 0.8216 0.2500 0.1368; P 0.1784 0.7500 0.8632; P 0.4817 0.2500 0.5811; P 0.5183 0.7500 0.4189; P 0.9817 0.2500 0.9189; P 0.0183 0.7500 0.0811; P 0.2452 0.2500 0.0273; P 0.7548 0.7500 0.9727; P 0.7452 0.2500 0.4727; P 0.2548 0.7500 0.5273"}, "phonons": {"atoms_in_the_supercell": 168, "highest_in_cm⁻¹_with_no_LO–TO_splitting": 457, "zero_point_energy_in_eV_an_atom": 0.047, "entropy_at_298_K_in_J/K_a_mole_of_formula_units": 168.8}}, "run_times": ["rev-vdW-DF2 relaxation of a crystal (56 atoms): 50 s on 16 vCPUs (AMD EPYC).", "rev-vdW-DF2 single point, with a search for lower electronic states (56 atoms): 141 s on 16 vCPUs (AMD EPYC).", "r²SCAN+rVV10 single point, with a search for lower electronic states (56 atoms): 524 s on 16 vCPUs (AMD EPYC).", "optB88-vdW single point, with a search for lower electronic states (56 atoms): 157 s on 16 vCPUs (AMD EPYC).", "RPBE single point, with a search for lower electronic states (56 atoms): 149 s on 16 vCPUs (AMD EPYC).", "rev-vdW-DF2 forces for phonopy's finite displacements, in the DFT code (168 atoms): 2,607 s on 16 vCPUs (AMD EPYC)."]}